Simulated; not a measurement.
{"series": "Thermal ALD from RuCl4 and AlH(CH3)2", "what_changes": "the film or its face", "about": "These values are gathered from the members' own records, and the series may have further members that aren't given here. A pair of members is compared in the methods that have both. The methods disagree on it if two put it in opposite orders, each by more than any stated margin, and it's otherwise too close to tell if one is within that margin. Signs are counted likewise. A percentage is null where the mean size is within the margin. Agreement between methods doesn't show that they're right.", "quantities": [{"quantity": "the lowest temperature at which the film grows, limited or not, in K", "methods_and_checks": ["Our own mean-field simulations of thermal ALD on one face of the film, every 25 °C from 50 to 650 °C, with rate constants from plane-wave DFT: rev-vdW-DF2's structures and vibrations, and each functional's single points. Doses are 10 Pa of the precursor for 2 s and 100 Pa of each co-reactant for 10 s. optB88-vdW is close kin to rev-vdW-DF2, and RPBE has no dispersion, which can give a molecule a false barrier to landing. The model has only the film's own surface and buries free carbon only where a quantity says so, so it can miss the decomposition that ends a real window. It assumes that by-products never return, so that an uphill cycle can run, that a dose of Si or B limits itself, and that just one layer of a compound film can react in a cycle, and mixes freely. It also assumes that H and a co-reactant's own species don't crowd the precursor's, though in DFT's layers they do. Many windows rest on that, so a note gives rev-vdW-DF2's value with shared crowding where it differs. Each cycle has its own list of steps, whose choice can change a carbon-bearing precursor's growth hundreds of times, and decide whether there is any. A full layer can jam, since a step's products need their whole size in it, which can give a false lack of growth. Growth can be very sensitive to those sizes: making one residue 7% smaller cut one cycle's a hundredfold, and giving fragments that differ only in H their own sizes, in place of one, moved some onsets by over 200 K, in several functionals alike. Growth counts as the film's where it's near its composition, the precursor doesn't go on depositing with its residues, and no one foreign solid stays favoured, with over one atom a nm² of its foreign elements on the face, through all the doses (in unlimited growth, the precursor's) of the last cycle, or of most of the last ones where they swing. One usually is after some dose, so a real film may be impure. Growth doesn't count as self-limited where a longer dose of the precursor, or of a co-reactant with Al or Zn, was found to raise the deposit steeply, to several layers. All four functionals put every checked deposition from a halide, a carbonyl or RuO4 too far uphill, by about half of its enthalpy's mean size, so a lack of growth, or etching, may be false even where they agree. This model missed our pass mark against published processes (70% of each outcome right, and temperatures within 50 K, better than guessing their median and 75% in order). So did an earlier version, whose cases guided its changes. It ran at its own doses, on flat faces, and is fitted to no case, but wasn't built blind to any. Growth counted, self-limited or not, at any temperature that the paper tried, unless one foreign solid stayed favoured. The figures are rev-vdW-DF2's. Its new cases are too few for a pass. Of 6 processes that grew the metal, it grew it in 3, but all of those are just old cases with one more dose. In 6 that grew an oxide or a nitride, it grew no metal, but nothing else either. For 7 precursors, its temperatures of decomposition were a mean 219 K from the published ones (42% of the absolute temperature; +162 K with its sign), or 120 K (23%; +40 K) if their carbon can become graphite, against 85 K for guessing their median. Many of the published ones are only upper bounds, and one is disputed. On the old cases, which are no test of the changes, it grew the metal in 19 of the 24 that did (RPBE in 4, and rev-vdW-DF2 in 2 if every adsorbate crowds every other), and wrongly in 3 of the 11 that didn't. It was off by 78 K (16%; +58 K) in 18 lowest reported temperatures of growth, against 47 K for guessing, and by 267 K (50%; +255 K) in 8 of decomposition, or 126 K (24%; +37 K) with graphite, against 86 K. Temperatures outside 50 to 650 °C count as those ends, and without graphite 9 of the 15 precursors didn't decompose below 650 °C. Most of the processes that grew the metal burn the ligands of Ru, Rh or Ir, and none confirms the model's growth from a chloride, or of a silicide or an aluminide. The model also missed our pass mark on published processes for Co, Cu, Ni, Pt, W and four nitrides, with no silicide or aluminide among them. They were listed beforehand, but the model was then changed after runs on closely related cycles, and a few weren't calculated. In rev-vdW-DF2 it grew the metal in 13 of 15 that did (7 if every adsorbate crowds every other, and 4 in RPBE), though two of those were only a Cu precursor's own decomposition. The count stayed at 13 until more of nitrogen's steps were added, which made it 14, but that came after these results had been seen, so the gain is no test. It grew the metal in just 2 of 12 more that had been set aside as poorer tests. It grew a conducting nitride in 2 of 10 that did, and only from 450 °C. Of 28 that gave an oxide, another nitride or nothing, it wrongly grew the conductor in 11 (4 with that crowding), and nothing in 14. With O₂ or O₃ as the only co-reactant, all 12 processes of Co, Cu, Ni and W really gave oxides, but it gave the metal in 7. It was off by a mean 122 K (23% of the absolute temperature; +89 K with its sign) in 11 lowest reported temperatures of growth, most of all on the nitrides, against 79 K for guessing their median. In 11 temperatures of decomposition, many only bounds and none on Cu or Ni, it was off by 264 K (51%; +264 K), or 135 K (26%; +84 K) with graphite, against 66 K. Those figures count as 650 °C the 2 that didn't grow below that, and the 7 that didn't decompose (1 with graphite)."], "members": [{"member": "RuAl(100)", "note": "None up to 923 K in rev-vdW-DF2, r²SCAN+rVV10 and optB88-vdW. The cycles already deposit from 598 K in r²SCAN+rVV10 (solid C) and 523 K in optB88-vdW (solid C), and only the favouring of that solid keeps this from counting. How much of it would form wasn't calculated. Any metal from the precursor by itself grows at this compound face's rates, though it would soon cover the face, so such growth may be false. RuCl3 (which is assumed to be as volatile as RuI3) leaves as fast as its vapour pressure in the model allows at 400 to 600 °C in rev-vdW-DF2; 350 to 600 °C in r²SCAN+rVV10; 425 to 650 °C in optB88-vdW. That rate is an upper bound, and the pressure can be several powers of ten off, so any etching, onset or end of growth there is unsure. Each functional takes free RuCl4 at its own lowest spin, with 0 unpaired electrons in rev-vdW-DF2, but 4 in r²SCAN+rVV10. On the face they all began from rev-vdW-DF2's spin, so one that favours another may bind it too weakly, by up to several tenths of an eV. At 50 °C in rev-vdW-DF2; 125 °C in r²SCAN+rVV10 the cycles don't settle, but swing, and their mean is given. Such swings need the model's uniform layer, and may not be real. In rev-vdW-DF2 at 275 to 400 °C a dose converts or removes nearly all of the main solid in the one layer within reach, so with a deeper reach it might go on.", "RPBE": 498.0}, {"member": "RuAl(110)", "note": "None up to 923 K in rev-vdW-DF2, optB88-vdW and RPBE. The cycles already deposit from 423 K in r²SCAN+rVV10 (solid C) and 348 K in optB88-vdW (solid C), and only the favouring of that solid keeps this from counting. How much of it would form wasn't calculated. Any metal from the precursor by itself grows at this compound face's rates, though it would soon cover the face, so such growth may be false. AlCl or RuCl3 (which is assumed to be as volatile as RuI3) leaves as fast as its vapour pressure in the model allows at 175 to 200 and 400 to 625 °C in rev-vdW-DF2; 300 to 600 °C in r²SCAN+rVV10; 175 to 225 and 425 to 650 °C in optB88-vdW. That rate is an upper bound, and the pressure can be several powers of ten off, so any etching, onset or end of growth there is unsure. Each functional takes free RuCl4 at its own lowest spin, with 0 unpaired electrons in rev-vdW-DF2, but 4 in r²SCAN+rVV10. On the face they all began from rev-vdW-DF2's spin, so one that favours another may bind it too weakly, by up to several tenths of an eV. At 150 and 200 °C in r²SCAN+rVV10; 75 °C in optB88-vdW the cycles don't settle, but swing, and their mean is given. Such swings need the model's uniform layer, and may not be real. In rev-vdW-DF2 at 125 to 400 °C a dose converts or removes nearly all of the main solid in the one layer within reach, so with a deeper reach it might go on.", "r²SCAN+rVV10": 473.0}]}, {"quantity": "the lowest temperature at which the precursor by itself goes on depositing its metal, or a carbide, nitride, oxide or phosphide of it, in K", "methods_and_checks": ["Our own mean-field simulations of thermal ALD on one face of the film, every 25 °C from 50 to 650 °C, with rate constants from plane-wave DFT: rev-vdW-DF2's structures and vibrations, and each functional's single points. Doses are 10 Pa of the precursor for 2 s and 100 Pa of each co-reactant for 10 s. optB88-vdW is close kin to rev-vdW-DF2, and RPBE has no dispersion, which can give a molecule a false barrier to landing. The model has only the film's own surface and buries free carbon only where a quantity says so, so it can miss the decomposition that ends a real window. It assumes that by-products never return, so that an uphill cycle can run, that a dose of Si or B limits itself, and that just one layer of a compound film can react in a cycle, and mixes freely. It also assumes that H and a co-reactant's own species don't crowd the precursor's, though in DFT's layers they do. Many windows rest on that, so a note gives rev-vdW-DF2's value with shared crowding where it differs. Each cycle has its own list of steps, whose choice can change a carbon-bearing precursor's growth hundreds of times, and decide whether there is any. A full layer can jam, since a step's products need their whole size in it, which can give a false lack of growth. Growth can be very sensitive to those sizes: making one residue 7% smaller cut one cycle's a hundredfold, and giving fragments that differ only in H their own sizes, in place of one, moved some onsets by over 200 K, in several functionals alike. Growth counts as the film's where it's near its composition, the precursor doesn't go on depositing with its residues, and no one foreign solid stays favoured, with over one atom a nm² of its foreign elements on the face, through all the doses (in unlimited growth, the precursor's) of the last cycle, or of most of the last ones where they swing. One usually is after some dose, so a real film may be impure. Growth doesn't count as self-limited where a longer dose of the precursor, or of a co-reactant with Al or Zn, was found to raise the deposit steeply, to several layers. All four functionals put every checked deposition from a halide, a carbonyl or RuO4 too far uphill, by about half of its enthalpy's mean size, so a lack of growth, or etching, may be false even where they agree. This model missed our pass mark against published processes (70% of each outcome right, and temperatures within 50 K, better than guessing their median and 75% in order). So did an earlier version, whose cases guided its changes. It ran at its own doses, on flat faces, and is fitted to no case, but wasn't built blind to any. Growth counted, self-limited or not, at any temperature that the paper tried, unless one foreign solid stayed favoured. The figures are rev-vdW-DF2's. Its new cases are too few for a pass. Of 6 processes that grew the metal, it grew it in 3, but all of those are just old cases with one more dose. In 6 that grew an oxide or a nitride, it grew no metal, but nothing else either. For 7 precursors, its temperatures of decomposition were a mean 219 K from the published ones (42% of the absolute temperature; +162 K with its sign), or 120 K (23%; +40 K) if their carbon can become graphite, against 85 K for guessing their median. Many of the published ones are only upper bounds, and one is disputed. On the old cases, which are no test of the changes, it grew the metal in 19 of the 24 that did (RPBE in 4, and rev-vdW-DF2 in 2 if every adsorbate crowds every other), and wrongly in 3 of the 11 that didn't. It was off by 78 K (16%; +58 K) in 18 lowest reported temperatures of growth, against 47 K for guessing, and by 267 K (50%; +255 K) in 8 of decomposition, or 126 K (24%; +37 K) with graphite, against 86 K. Temperatures outside 50 to 650 °C count as those ends, and without graphite 9 of the 15 precursors didn't decompose below 650 °C. Most of the processes that grew the metal burn the ligands of Ru, Rh or Ir, and none confirms the model's growth from a chloride, or of a silicide or an aluminide. The model also missed our pass mark on published processes for Co, Cu, Ni, Pt, W and four nitrides, with no silicide or aluminide among them. They were listed beforehand, but the model was then changed after runs on closely related cycles, and a few weren't calculated. In rev-vdW-DF2 it grew the metal in 13 of 15 that did (7 if every adsorbate crowds every other, and 4 in RPBE), though two of those were only a Cu precursor's own decomposition. The count stayed at 13 until more of nitrogen's steps were added, which made it 14, but that came after these results had been seen, so the gain is no test. It grew the metal in just 2 of 12 more that had been set aside as poorer tests. It grew a conducting nitride in 2 of 10 that did, and only from 450 °C. Of 28 that gave an oxide, another nitride or nothing, it wrongly grew the conductor in 11 (4 with that crowding), and nothing in 14. With O₂ or O₃ as the only co-reactant, all 12 processes of Co, Cu, Ni and W really gave oxides, but it gave the metal in 7. It was off by a mean 122 K (23% of the absolute temperature; +89 K with its sign) in 11 lowest reported temperatures of growth, most of all on the nitrides, against 79 K for guessing their median. In 11 temperatures of decomposition, many only bounds and none on Cu or Ni, it was off by 264 K (51%; +264 K), or 135 K (26%; +84 K) with graphite, against 66 K. Those figures count as 650 °C the 2 that didn't grow below that, and the 7 that didn't decompose (1 with graphite)."], "members": [{"member": "RuAl(100)", "note": "Any metal from the precursor by itself grows at this compound face's rates, though it would soon cover the face, so such growth may be false. RuCl3 (which is assumed to be as volatile as RuI3) leaves as fast as its vapour pressure in the model allows at 400 to 600 °C in rev-vdW-DF2; 350 to 600 °C in r²SCAN+rVV10; 425 to 650 °C in optB88-vdW. That rate is an upper bound, and the pressure can be several powers of ten off, so any etching, onset or end of growth there is unsure. Each functional takes free RuCl4 at its own lowest spin, with 0 unpaired electrons in rev-vdW-DF2, but 4 in r²SCAN+rVV10. On the face they all began from rev-vdW-DF2's spin, so one that favours another may bind it too weakly, by up to several tenths of an eV.", "rev-vdW-DF2": 548.0, "r²SCAN+rVV10": 648.0, "optB88-vdW": 548.0, "RPBE": 473.0}, {"member": "RuAl(110)", "note": "Any metal from the precursor by itself grows at this compound face's rates, though it would soon cover the face, so such growth may be false. RuCl3 (which is assumed to be as volatile as RuI3) leaves as fast as its vapour pressure in the model allows at 400 to 600 °C in rev-vdW-DF2; 350 to 600 °C in r²SCAN+rVV10; 425 to 650 °C in optB88-vdW. That rate is an upper bound, and the pressure can be several powers of ten off, so any etching, onset or end of growth there is unsure. Each functional takes free RuCl4 at its own lowest spin, with 0 unpaired electrons in rev-vdW-DF2, but 4 in r²SCAN+rVV10. On the face they all began from rev-vdW-DF2's spin, so one that favours another may bind it too weakly, by up to several tenths of an eV.", "rev-vdW-DF2": 523.0, "r²SCAN+rVV10": 598.0, "optB88-vdW": 523.0, "RPBE": 698.0}], "agreement": {"margin": 25.0, "all methods but RPBE": {"on_each_member's_sign": {"agree": 2, "disagree": 0}, "on_each_pair's_order": {"agree": 0, "disagree": 0, "too_close_to_tell": 1}}, "all methods": {"on_each_member's_sign": {"agree": 2, "disagree": 0}, "on_each_pair's_order": {"agree": 0, "disagree": 1}}, "r²SCAN+rVV10 against rev-vdW-DF2": {"on_each_member's_sign": {"agree": 2, "disagree": 0}, "on_each_pair's_order": {"agree": 0, "disagree": 0, "too_close_to_tell": 1}, "mean_difference": 87.5, "mean_absolute_difference_as_percent_of_the_mean_size": 16.3, "mean_absolute_difference_in_changes_between_members_as_percent_of_their_mean_size": null}, "optB88-vdW against rev-vdW-DF2": {"on_each_member's_sign": {"agree": 2, "disagree": 0}, "on_each_pair's_order": {"agree": 0, "disagree": 0, "too_close_to_tell": 1}, "mean_difference": 0.0, "mean_absolute_difference_as_percent_of_the_mean_size": 0.0, "mean_absolute_difference_in_changes_between_members_as_percent_of_their_mean_size": null}, "RPBE against rev-vdW-DF2": {"on_each_member's_sign": {"agree": 2, "disagree": 0}, "on_each_pair's_order": {"agree": 0, "disagree": 0, "too_close_to_tell": 1}, "mean_difference": 50.0, "mean_absolute_difference_as_percent_of_the_mean_size": 23.3, "mean_absolute_difference_in_changes_between_members_as_percent_of_their_mean_size": null}}}, {"quantity": "the width of the film's window of self-limited growth up to 400 °C, in K (25 for each temperature in it)", "methods_and_checks": ["Our own mean-field simulations of thermal ALD on one face of the film, every 25 °C from 50 to 650 °C, with rate constants from plane-wave DFT: rev-vdW-DF2's structures and vibrations, and each functional's single points. Doses are 10 Pa of the precursor for 2 s and 100 Pa of each co-reactant for 10 s. optB88-vdW is close kin to rev-vdW-DF2, and RPBE has no dispersion, which can give a molecule a false barrier to landing. The model has only the film's own surface and buries free carbon only where a quantity says so, so it can miss the decomposition that ends a real window. It assumes that by-products never return, so that an uphill cycle can run, that a dose of Si or B limits itself, and that just one layer of a compound film can react in a cycle, and mixes freely. It also assumes that H and a co-reactant's own species don't crowd the precursor's, though in DFT's layers they do. Many windows rest on that, so a note gives rev-vdW-DF2's value with shared crowding where it differs. Each cycle has its own list of steps, whose choice can change a carbon-bearing precursor's growth hundreds of times, and decide whether there is any. A full layer can jam, since a step's products need their whole size in it, which can give a false lack of growth. Growth can be very sensitive to those sizes: making one residue 7% smaller cut one cycle's a hundredfold, and giving fragments that differ only in H their own sizes, in place of one, moved some onsets by over 200 K, in several functionals alike. Growth counts as the film's where it's near its composition, the precursor doesn't go on depositing with its residues, and no one foreign solid stays favoured, with over one atom a nm² of its foreign elements on the face, through all the doses (in unlimited growth, the precursor's) of the last cycle, or of most of the last ones where they swing. One usually is after some dose, so a real film may be impure. Growth doesn't count as self-limited where a longer dose of the precursor, or of a co-reactant with Al or Zn, was found to raise the deposit steeply, to several layers. All four functionals put every checked deposition from a halide, a carbonyl or RuO4 too far uphill, by about half of its enthalpy's mean size, so a lack of growth, or etching, may be false even where they agree. This model missed our pass mark against published processes (70% of each outcome right, and temperatures within 50 K, better than guessing their median and 75% in order). So did an earlier version, whose cases guided its changes. It ran at its own doses, on flat faces, and is fitted to no case, but wasn't built blind to any. Growth counted, self-limited or not, at any temperature that the paper tried, unless one foreign solid stayed favoured. The figures are rev-vdW-DF2's. Its new cases are too few for a pass. Of 6 processes that grew the metal, it grew it in 3, but all of those are just old cases with one more dose. In 6 that grew an oxide or a nitride, it grew no metal, but nothing else either. For 7 precursors, its temperatures of decomposition were a mean 219 K from the published ones (42% of the absolute temperature; +162 K with its sign), or 120 K (23%; +40 K) if their carbon can become graphite, against 85 K for guessing their median. Many of the published ones are only upper bounds, and one is disputed. On the old cases, which are no test of the changes, it grew the metal in 19 of the 24 that did (RPBE in 4, and rev-vdW-DF2 in 2 if every adsorbate crowds every other), and wrongly in 3 of the 11 that didn't. It was off by 78 K (16%; +58 K) in 18 lowest reported temperatures of growth, against 47 K for guessing, and by 267 K (50%; +255 K) in 8 of decomposition, or 126 K (24%; +37 K) with graphite, against 86 K. Temperatures outside 50 to 650 °C count as those ends, and without graphite 9 of the 15 precursors didn't decompose below 650 °C. Most of the processes that grew the metal burn the ligands of Ru, Rh or Ir, and none confirms the model's growth from a chloride, or of a silicide or an aluminide. The model also missed our pass mark on published processes for Co, Cu, Ni, Pt, W and four nitrides, with no silicide or aluminide among them. They were listed beforehand, but the model was then changed after runs on closely related cycles, and a few weren't calculated. In rev-vdW-DF2 it grew the metal in 13 of 15 that did (7 if every adsorbate crowds every other, and 4 in RPBE), though two of those were only a Cu precursor's own decomposition. The count stayed at 13 until more of nitrogen's steps were added, which made it 14, but that came after these results had been seen, so the gain is no test. It grew the metal in just 2 of 12 more that had been set aside as poorer tests. It grew a conducting nitride in 2 of 10 that did, and only from 450 °C. Of 28 that gave an oxide, another nitride or nothing, it wrongly grew the conductor in 11 (4 with that crowding), and nothing in 14. With O₂ or O₃ as the only co-reactant, all 12 processes of Co, Cu, Ni and W really gave oxides, but it gave the metal in 7. It was off by a mean 122 K (23% of the absolute temperature; +89 K with its sign) in 11 lowest reported temperatures of growth, most of all on the nitrides, against 79 K for guessing their median. In 11 temperatures of decomposition, many only bounds and none on Cu or Ni, it was off by 264 K (51%; +264 K), or 135 K (26%; +84 K) with graphite, against 66 K. Those figures count as 650 °C the 2 that didn't grow below that, and the 7 that didn't decompose (1 with graphite)."], "members": [{"member": "RuAl(100)", "note": "Any metal from the precursor by itself grows at this compound face's rates, though it would soon cover the face, so such growth may be false. RuCl3 (which is assumed to be as volatile as RuI3) leaves as fast as its vapour pressure in the model allows at 400 to 600 °C in rev-vdW-DF2; 350 to 600 °C in r²SCAN+rVV10; 425 to 650 °C in optB88-vdW. That rate is an upper bound, and the pressure can be several powers of ten off, so any etching, onset or end of growth there is unsure. Each functional takes free RuCl4 at its own lowest spin, with 0 unpaired electrons in rev-vdW-DF2, but 4 in r²SCAN+rVV10. On the face they all began from rev-vdW-DF2's spin, so one that favours another may bind it too weakly, by up to several tenths of an eV. At 50 °C in rev-vdW-DF2; 125 °C in r²SCAN+rVV10 the cycles don't settle, but swing, and their mean is given. Such swings need the model's uniform layer, and may not be real. In rev-vdW-DF2 at 275 to 400 °C a dose converts or removes nearly all of the main solid in the one layer within reach, so with a deeper reach it might go on.", "rev-vdW-DF2": 0.0, "r²SCAN+rVV10": 0.0, "optB88-vdW": 0.0, "RPBE": 0.0}, {"member": "RuAl(110)", "note": "Any metal from the precursor by itself grows at this compound face's rates, though it would soon cover the face, so such growth may be false. AlCl or RuCl3 (which is assumed to be as volatile as RuI3) leaves as fast as its vapour pressure in the model allows at 175 to 200 and 400 to 625 °C in rev-vdW-DF2; 300 to 600 °C in r²SCAN+rVV10; 175 to 225 and 425 to 650 °C in optB88-vdW. That rate is an upper bound, and the pressure can be several powers of ten off, so any etching, onset or end of growth there is unsure. Each functional takes free RuCl4 at its own lowest spin, with 0 unpaired electrons in rev-vdW-DF2, but 4 in r²SCAN+rVV10. On the face they all began from rev-vdW-DF2's spin, so one that favours another may bind it too weakly, by up to several tenths of an eV. At 150 and 200 °C in r²SCAN+rVV10; 75 °C in optB88-vdW the cycles don't settle, but swing, and their mean is given. Such swings need the model's uniform layer, and may not be real. In rev-vdW-DF2 at 125 to 400 °C a dose converts or removes nearly all of the main solid in the one layer within reach, so with a deeper reach it might go on.", "rev-vdW-DF2": 0.0, "r²SCAN+rVV10": 0.0, "optB88-vdW": 0.0, "RPBE": 0.0}], "agreement": {"margin": 25.0, "all methods but RPBE": {"on_each_member's_sign": {"agree": 0, "disagree": 0, "too_close_to_tell": 2}, "on_each_pair's_order": {"agree": 0, "disagree": 0, "too_close_to_tell": 1}}, "all methods": {"on_each_member's_sign": {"agree": 0, "disagree": 0, "too_close_to_tell": 2}, "on_each_pair's_order": {"agree": 0, "disagree": 0, "too_close_to_tell": 1}}, "r²SCAN+rVV10 against rev-vdW-DF2": {"on_each_member's_sign": {"agree": 0, "disagree": 0, "too_close_to_tell": 2}, "on_each_pair's_order": {"agree": 0, "disagree": 0, "too_close_to_tell": 1}, "mean_difference": 0.0, "mean_absolute_difference_as_percent_of_the_mean_size": null, "mean_absolute_difference_in_changes_between_members_as_percent_of_their_mean_size": null}, "optB88-vdW against rev-vdW-DF2": {"on_each_member's_sign": {"agree": 0, "disagree": 0, "too_close_to_tell": 2}, "on_each_pair's_order": {"agree": 0, "disagree": 0, "too_close_to_tell": 1}, "mean_difference": 0.0, "mean_absolute_difference_as_percent_of_the_mean_size": null, "mean_absolute_difference_in_changes_between_members_as_percent_of_their_mean_size": null}, "RPBE against rev-vdW-DF2": {"on_each_member's_sign": {"agree": 0, "disagree": 0, "too_close_to_tell": 2}, "on_each_pair's_order": {"agree": 0, "disagree": 0, "too_close_to_tell": 1}, "mean_difference": 0.0, "mean_absolute_difference_as_percent_of_the_mean_size": null, "mean_absolute_difference_in_changes_between_members_as_percent_of_their_mean_size": null}}}]}